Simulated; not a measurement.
{"material": "F-43m ZrCoBi(110) on P2₁/m ZrS₃(001)", "family": "junctions of semiconductors and insulators", "design": {"substrate": "ZrS3", "film": "ZrCoBi", "fit": 1}, "method": "One abrupt interface between two stoichiometric slabs in vacuum, at 0 K, with the film strained to the substrate. Indices are on the axes of each space group's standard setting. Each crystal was relaxed beforehand in r²SCAN+rVV10 in VASP. The learned potential PET-MAD ranked its faces and endings, and with D3 chose the arrangement, and but for magnetic metals and some other magnets set the film's thinning and inner displacements and each slab's far face, which DFT holds as they are. r²SCAN+rVV10 in our DFT code (PAW, 480 eV, dipole correction) relaxed up to 6 Å on each side of the interface, and the same atoms of each slab alone, for up to three pairs of endings. The values are those of the pair with the highest work of separation less the cost of its two cuts, which is the potential's less what the bare slabs gain in DFT. Band edges are those of the unstrained bulk crystals in HSE06, plus any spin–orbit shift from r²SCAN in VASP, lined up by the atoms' potentials in each slab's middle, and followed to the interface along any field there.", "check_against_measurements": {"summary": "The valence offsets were compared with published measurements on 103 pairs, whatever face was measured, and the conduction offsets on 40, many of them derived from measured gaps. They were 0.91 and 0.93 eV off (root mean square). Half of the valence offsets were within 0.38 eV, but 19 missed by over 1 eV, and the worst by 3.9 eV. Sorted afterwards, those with a face that is said to be made neutral by a partly filled plane, or with a warning of a field, did no better than predicting no change, and those with a gap of over 6 eV were about 1.2 eV off. The work and the dipole are unchecked. About a fifth of the library was added after this comparison: most of its magnets, ordered alloys and semimetals, every crystal of over 24 atoms, and those with Pr, Nd or a noble gas.", "properties": {"valence offset": {"bar": "missed, with a mean error in a change of 0.92 eV, against a bar of 0.35 and 1.76 for predicting no change", "least_change_taken_as_resolved": "0.95 eV"}, "conduction offset": {"bar": "missed, with a mean error in a change of 0.70 eV, against a bar of 0.35 and 1.42 for predicting no change", "least_change_taken_as_resolved": "0.95 eV"}}}, "known_limit": "Our DFT code often warns that a k-mesh, which is shifted off Γ, lacks the crystal's symmetry. For 107 bulk crystals with that warning, the HSE06 gaps were within 0.1 eV of VASP's. Its effect on the slabs is untested.", "warnings": ["Nothing tests how far the two crystals would react in time, or whether this interface could be grown. Other faces, endings or oxygen contents can give very different values."], "caution": "Some of these results are doubtful; see the notes after them.", "substrate": {"formula": "ZrS3", "space_group": "P2_1/m", "lattice_lengths_A": [5.143, 3.637, 9.022], "face": "(001)", "cells_in_the_ending": 1, "outer_planes_before_relaxing": "S₂, Zr at 1.6 Å, S at 2.5 Å", "on_the_relaxed_bare_face": "each element's outermost atom lies at a depth of 0.0 Å for S and 1.6 Å for Zr", "hse06_gap_eV": 1.97, "r2scan_rvv10_gap_without_spin_orbit_coupling_eV": 1.43, "spin_orbit_coupling_included": true, "bare_ionisation_energy_eV": 6.6, "bare_electron_affinity_eV": 4.64}, "film": {"formula": "ZrCoBi", "space_group": "F-43m", "lattice_lengths_A": [6.167, 6.167, 6.167], "face": "(110)", "cells_in_the_ending": 1, "outer_planes_before_relaxing": "ZrCoBi, ZrCoBi at 2.2 Å", "on_the_relaxed_bare_face": "each element's outermost atom lies at a depth of 0.0 Å for Bi, 0.4 Å for Zr and 0.4 Å for Co", "note": "The lattice lengths are the unstrained crystal's, and the bare levels the strained film's.", "hse06_gap_eV": 1.3, "r2scan_rvv10_gap_without_spin_orbit_coupling_eV": 1.14, "spin_orbit_coupling_included": true, "bare_ionisation_energy_eV": 4.55, "bare_electron_affinity_eV": 3.26}, "fit": "2 cells of ZrCoBi(110) on 3 of ZrS₃(001), with [001] along [1-10], in 56.1 Å² and 138 atoms; the film is strained by +2.1% and +2.1% in the plane and −1.7% along its normal", "values": {"valence_offset_eV": 1.0, "conduction_offset_eV": 0.33, "work_of_separation_J_per_m2": 1.24, "shortest_distance_across_A": 2.29, "interface_dipole_eV": -1.05, "alignment": "staggered (type II), with the lower conduction edge in ZrS₃ and the higher valence edge in ZrCoBi"}, "standard_errors": {}, "definitions": {"valence_offset_eV": "The film's valence edge less the substrate's.", "conduction_offset_eV": "The film's conduction edge less the substrate's.", "work_of_separation_J_per_m2": "The energy to part the interface into two relaxed slabs, with the film still strained.", "shortest_distance_across_A": "The shortest distance between an atom of the substrate and one of the film.", "interface_dipole_eV": "How far joining raises the film's levels against the substrate's, from where a common vacuum level puts them."}, "search": ["the learned potential PET-MAD, with D3's dispersion, relaxed 32 placings, and has a work of separation of 1.46 J/m² for this one", "ZrS₃ ends, before relaxing and in one cell of its face, in S₂, Zr at 1.6 Å, S at 2.5 Å", "ZrCoBi ends, before relaxing and in one cell of its face, in ZrCoBi, ZrCoBi at 2.2 Å"], "other_endings": [], "bonding": "shortest distance across 2.29 Å (Co–S, the film's atom first); contacts within 1.17 times their covalent radii and 0.7 Å of both atoms' shortest: Co–S 3.6 per nm² at 2.29–2.33 Å, Zr–S 7.1 per nm² at 2.61–2.89 Å", "structure": {"cell_A": [[3.637, 5.143, 0.0], [-7.273, 5.143, 0.0], [0.0, 0.0, 61.44]], "symbols": "S S Zr S S Zr S S S S Zr S S Zr S S S S Zr S S Zr S S S S Zr S S Zr S S S S Zr S S Zr S S S S Zr S S Zr S S S S Zr S S Zr S S S S Zr S S Zr S S S S Zr S S Zr S S Zr Co Bi Zr Co Bi Zr Co Bi Zr Co Bi Zr Co Bi Zr Co Bi Zr Co Bi Zr Co Bi Zr Co Bi Zr Co Bi Zr Co Bi Zr Co Bi Zr Co Bi Zr Co Bi Zr Co Bi Zr Co Bi Zr Co Bi Zr Co Bi Zr Co Bi Zr Co Bi Zr Co Bi Zr Co Bi", "substrate_atoms": 72, "positions_from_the_learned_potential_A": [[-6.36, 5.06, 6.78], [-2.73, 7.12, 6.79], [-0.91, 6.09, 8.36], [-4.55, 3.52, 9.27], [-2.73, 6.08, 10.22], [-2.73, 8.66, 11.14], [-0.91, 7.62, 12.7], [-4.55, 4.54, 12.72], [-2.73, 6.23, 15.73], [-2.73, 8.29, 15.75], [-0.91, 7.25, 17.31], [-4.55, 4.68, 18.21], [-2.73, 7.25, 19.18], [-6.36, 4.68, 20.08], [-4.55, 3.64, 21.64], [-0.91, 5.7, 21.66], [-2.73, 7.39, 24.68], [-2.73, 9.46, 24.7], [-4.55, 3.27, 26.26], [-0.91, 5.82, 27.18], [-2.68, 8.43, 28.12], [-2.78, 5.87, 29.02], [-4.31, 4.73, 30.9], [-0.95, 6.9, 30.46], [0.91, 5.06, 6.78], [0.9, 1.98, 6.79], [-4.55, 6.09, 8.36], [-4.55, 8.66, 9.27], [-6.37, 6.08, 10.22], [0.91, 3.52, 11.14], [-4.55, 7.62, 12.7], [2.73, 4.54, 12.72], [-6.36, 6.23, 15.73], [0.91, 3.15, 15.75], [-4.55, 7.25, 17.31], [2.73, 4.68, 18.21], [0.91, 2.11, 19.18], [0.91, 4.68, 20.08], [-4.55, 8.78, 21.64], [-4.55, 5.7, 21.66], [0.91, 2.25, 24.68], [0.91, 4.31, 24.7], [-4.55, 8.42, 26.26], [-4.6, 5.86, 27.22], [0.87, 3.27, 28.1], [-6.38, 5.85, 29.16], [2.65, 4.42, 30.44], [-4.56, 7.4, 30.42], [-2.73, 5.06, 6.78], [-2.73, 1.98, 6.79], [-0.91, 0.95, 8.36], [-0.91, 3.52, 9.27], [0.91, 6.08, 10.22], [-2.73, 3.52, 11.14], [-0.91, 2.47, 12.7], [-0.91, 4.54, 12.72], [0.91, 6.23, 15.73], [-2.73, 3.15, 15.75], [-0.91, 2.11, 17.31], [-0.91, 4.68, 18.21], [-2.73, 2.11, 19.18], [-2.73, 4.68, 20.08], [-0.91, 3.64, 21.64], [2.73, 5.7, 21.66], [-2.73, 2.25, 24.68], [-2.73, 4.31, 24.7], [-0.91, 3.27, 26.26], [-0.85, 0.71, 27.22], [-2.72, 3.26, 28.15], [0.95, 5.82, 29.0], [-0.9, 4.77, 30.52], [-0.67, 1.94, 30.89], [-4.94, 6.46, 54.29], [-0.39, 1.33, 54.23], [-3.12, 9.04, 54.66], [2.37, 5.23, 52.38], [-4.05, 7.73, 52.34], [0.56, 2.67, 52.24], [-4.93, 6.48, 50.14], [-0.38, 1.34, 50.14], [-3.1, 9.06, 50.19], [2.35, 5.21, 48.03], [-4.01, 7.77, 48.03], [0.55, 2.64, 48.03], [-4.92, 6.49, 45.89], [-0.38, 1.34, 45.89], [-3.09, 9.07, 45.89], [2.35, 5.21, 43.74], [-4.01, 7.77, 43.74], [0.55, 2.64, 43.74], [-4.92, 6.49, 41.6], [-0.38, 1.34, 41.6], [-3.09, 9.07, 41.6], [2.35, 5.21, 39.45], [-4.01, 7.77, 39.45], [0.55, 2.64, 39.45], [-4.91, 6.5, 37.32], [-0.38, 1.35, 37.33], [-3.08, 9.08, 37.34], [2.38, 5.22, 35.21], [-4.02, 7.76, 35.23], [0.58, 2.67, 35.17], [-4.93, 6.5, 32.82], [-0.3, 1.47, 33.05], [-3.08, 9.11, 33.15], [-1.31, 3.89, 54.29], [-4.03, 3.9, 54.23], [0.52, 6.47, 54.66], [-1.27, 7.8, 52.38], [-0.41, 5.16, 52.34], [-3.08, 5.24, 52.24], [-1.29, 3.9, 50.14], [-4.02, 3.91, 50.14], [0.54, 6.49, 50.19], [-1.28, 7.78, 48.03], [-0.38, 5.2, 48.03], [-3.09, 5.22, 48.03], [-1.28, 3.92, 45.89], [-4.01, 3.91, 45.89], [0.55, 6.5, 45.89], [-1.28, 7.78, 43.74], [-0.38, 5.2, 43.74], [-3.09, 5.22, 43.74], [-1.28, 3.92, 41.6], [-4.01, 3.91, 41.6], [0.55, 6.5, 41.6], [-1.28, 7.78, 39.45], [-0.38, 5.2, 39.45], [-3.09, 5.22, 39.45], [-1.28, 3.92, 37.31], [-4.01, 3.92, 37.32], [0.54, 6.5, 37.33], [-1.27, 7.82, 35.21], [-0.4, 5.17, 35.21], [-3.08, 5.27, 35.16], [-1.27, 3.9, 32.93], [-3.93, 4.05, 33.03], [0.58, 6.57, 33.2]], "relaxed_positions_A": [[-6.36, 5.06, 6.78], [-2.73, 7.12, 6.79], [-0.91, 6.09, 8.36], [-4.55, 3.52, 9.27], [-2.73, 6.08, 10.22], [-2.73, 8.66, 11.14], [-0.91, 7.62, 12.7], [-4.55, 4.54, 12.72], [-2.73, 6.23, 15.73], [-2.73, 8.29, 15.75], [-0.91, 7.25, 17.31], [-4.55, 4.68, 18.21], [-2.73, 7.25, 19.18], [-6.36, 4.68, 20.08], [-4.55, 3.64, 21.64], [-0.91, 5.7, 21.66], [-2.73, 7.39, 24.68], [-2.73, 9.46, 24.7], [-4.55, 3.27, 26.26], [-0.89, 5.83, 27.17], [-2.69, 8.44, 28.12], [-2.78, 5.89, 29.01], [-4.35, 4.75, 30.85], [-0.93, 6.93, 30.43], [0.91, 5.06, 6.78], [0.9, 1.98, 6.79], [-4.55, 6.09, 8.36], [-4.55, 8.66, 9.27], [-6.37, 6.08, 10.22], [0.91, 3.52, 11.14], [-4.55, 7.62, 12.7], [2.73, 4.54, 12.72], [-6.36, 6.23, 15.73], [0.91, 3.15, 15.75], [-4.55, 7.25, 17.31], [2.73, 4.68, 18.21], [0.91, 2.11, 19.18], [0.91, 4.68, 20.08], [-4.55, 8.78, 21.64], [-4.55, 5.7, 21.66], [0.91, 2.25, 24.68], [0.91, 4.31, 24.7], [-4.55, 8.42, 26.26], [-4.59, 5.86, 27.21], [0.88, 3.27, 28.1], [-6.35, 5.86, 29.2], [2.66, 4.43, 30.41], [-4.54, 7.4, 30.42], [-2.73, 5.06, 6.78], [-2.73, 1.98, 6.79], [-0.91, 0.95, 8.36], [-0.91, 3.52, 9.27], [0.91, 6.08, 10.22], [-2.73, 3.52, 11.14], [-0.91, 2.47, 12.7], [-0.91, 4.54, 12.72], [0.91, 6.23, 15.73], [-2.73, 3.15, 15.75], [-0.91, 2.11, 17.31], [-0.91, 4.68, 18.21], [-2.73, 2.11, 19.18], [-2.73, 4.68, 20.08], [-0.91, 3.64, 21.64], [2.73, 5.7, 21.66], [-2.73, 2.25, 24.68], [-2.73, 4.31, 24.7], [-0.91, 3.27, 26.26], [-0.84, 0.72, 27.21], [-2.72, 3.28, 28.14], [0.98, 5.83, 29.01], [-0.91, 4.81, 30.52], [-0.74, 1.95, 30.81], [-4.99, 6.44, 54.3], [-0.44, 1.31, 54.23], [-3.17, 9.02, 54.66], [2.32, 5.21, 52.38], [-4.09, 7.71, 52.34], [0.51, 2.65, 52.25], [-4.98, 6.46, 50.14], [-0.43, 1.32, 50.15], [-3.15, 9.04, 50.19], [2.3, 5.19, 48.04], [-4.06, 7.75, 48.04], [0.5, 2.63, 48.04], [-4.97, 6.47, 45.89], [-0.43, 1.32, 45.89], [-3.14, 9.05, 45.89], [2.3, 5.19, 43.75], [-4.06, 7.75, 43.75], [0.5, 2.63, 43.75], [-4.97, 6.47, 41.6], [-0.43, 1.32, 41.6], [-3.14, 9.05, 41.6], [2.3, 5.19, 39.46], [-4.06, 7.75, 39.46], [0.5, 2.63, 39.46], [-4.96, 6.47, 37.3], [-0.43, 1.32, 37.32], [-3.14, 9.06, 37.34], [2.32, 5.19, 35.21], [-4.07, 7.75, 35.19], [0.52, 2.63, 35.14], [-5.02, 6.47, 32.81], [-0.35, 1.42, 33.0], [-3.12, 9.1, 33.15], [-1.36, 3.87, 54.3], [-4.08, 3.88, 54.23], [0.47, 6.45, 54.66], [-1.32, 7.78, 52.38], [-0.46, 5.14, 52.34], [-3.12, 5.22, 52.25], [-1.34, 3.89, 50.14], [-4.07, 3.89, 50.15], [0.49, 6.47, 50.19], [-1.33, 7.76, 48.04], [-0.43, 5.18, 48.04], [-3.14, 5.2, 48.04], [-1.33, 3.9, 45.89], [-4.06, 3.89, 45.89], [0.5, 6.48, 45.89], [-1.33, 7.76, 43.75], [-0.43, 5.18, 43.75], [-3.14, 5.2, 43.75], [-1.33, 3.9, 41.6], [-4.06, 3.89, 41.6], [0.5, 6.48, 41.6], [-1.33, 7.76, 39.46], [-0.43, 5.18, 39.46], [-3.14, 5.2, 39.46], [-1.34, 3.89, 37.29], [-4.06, 3.9, 37.31], [0.49, 6.48, 37.33], [-1.34, 7.76, 35.22], [-0.45, 5.14, 35.17], [-3.15, 5.22, 35.11], [-1.33, 3.84, 32.91], [-4.04, 3.95, 33.02], [0.54, 6.55, 33.19]], "largest_force_eV_per_A": 0.063}, "notes_on_the_results": {"warnings": ["Alone, the slab of ZrCoBi has states deep in its gap, as a face that isn't fully reconstructed does. Its bare levels, the dipole and the work may therefore be far from a real surface's, and so may the line-up where the crystals hardly bond.", "The joined cell has next to no gap in r²SCAN, so the offsets depend on how the states there are filled.", "The crystals have begun to react or mix, and the values include that. These atoms have lost at least half of their shortest bonds to their own crystal, and are bonded to the other: 2 S of ZrS₃ (from S to Co)."]}, "run_times": ["structure search with the learned potential PET-MAD and D3 (138 atoms): 162 s on 16 vCPUs (AMD EPYC).", "r²SCAN+rVV10 potentials and edges of a bulk crystal in our DFT code, 2 runs (3 to 8 atoms): 6 to 8 s each on 16 vCPUs (AMD EPYC).", "HSE06 band edges of a bulk crystal in our DFT code, 2 runs (3 to 8 atoms): 9 to 12 s each on 16 vCPUs (AMD EPYC, Intel Xeon).", "r²SCAN+rVV10 relaxation of a slab in our DFT code, 3 runs (66 to 138 atoms): 37 to 947 s each on 16 vCPUs (AMD EPYC, Intel Xeon).", "r²SCAN+rVV10 single point of a slab in our DFT code, 3 runs (66 to 138 atoms): 71 to 764 s each on 16 vCPUs (Intel Xeon)."]}